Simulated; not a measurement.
{"series": "On bare α-Al₂O₃(0001), one Al atom takes 3 Cl and then one PEt₃ after another", "what_changes": "their number", "about": "These values are gathered from the members' own records, and the series may have further members that aren't given here. A pair of members is compared in the methods that have both. The methods disagree on it if two put it in opposite orders, each by more than any stated margin, and it's otherwise too close to tell if one is within that margin. Signs are counted likewise. A percentage is null where the mean size is within the margin. Agreement between methods doesn't show that they're right.", "quantities": [{"quantity": "the energy to take up the last ligand, in eV", "methods_and_checks": ["A model of a step in thermal atomic layer etching. Materials and reagents are varied systematically, so this pair needn't be a known or workable etch. Each value is the energy of its equation's right side less the left, so a large positive one is a very unfavourable step. What isn't in square brackets is a gas. Each gas is the one written molecule, though some would condense or form dimers, as those of Al and Ga do strongly. Plane-wave PAW DFT, with no zero-point terms. Learned potentials proposed the structures, r²SCAN+rVV10 converged them, and any other method is a single point on those. RPBE has no dispersion term, so can put a state that dispersion binds, as it does a large adsorbed molecule, far too high. This sort of step hasn't been checked against measurements on surfaces. With two or more ligands on the atom, one search alone can miss a far lower form. "], "members": [{"member": "1", "note": "[Al with 3 Cl, 3 H] + PEt₃ → [Al with 3 Cl and 1 PEt₃, 3 H]. With 3 Cl, the Al atom has moved 5.6 Å from its site. With 3 Cl and 1 PEt₃, the Al atom has moved 4.7 Å from its site, and is already partly removed. With 3 Cl and 1 PEt₃, a ligand is mainly bonded to a neighbouring Al atom. In r²SCAN+rVV10 the last PEt₃'s uptake costs energy. Only forms that hold it on this Al atom were counted, so that state may be a forced one, whose energy includes the cost of opening the site, or a lower form was missed. The bonds that tie the atom to the surface fall from 3 to 1. PEt₃ is triethylphosphine. By a learned potential, the surface with 3 Cl and 1 PEt₃ on its Al atom and 3 H on its O atoms is metastable by about 3.0 eV.", "r²SCAN+rVV10": 0.95, "HSE06-D3(BJ)": 0.69, "rev-vdW-DF2": 0.98, "RPBE": 2.01, "ωB97M-V": 0.93}, {"member": "2", "note": "[Al with 3 Cl and 1 PEt₃, 3 H] + PEt₃ → [Al with 3 Cl and 2 PEt₃, 3 H]. With 3 Cl and 1 PEt₃, the Al atom has moved 4.7 Å from its site, and is already partly removed. With 3 Cl and 1 PEt₃, a ligand is mainly bonded to a neighbouring Al atom. In r²SCAN+rVV10 the first PEt₃'s uptake costs 0.95 eV. So the state with one may be a forced one, or have a lower form, which makes the second's uptake look stronger. With 3 Cl and 2 PEt₃, the Al atom has moved 5.5 Å from its site, and is already partly removed. PEt₃ is triethylphosphine. By a learned potential, the surface with 3 Cl and 2 PEt₃ on its Al atom and 3 H on its O atoms is metastable by about 4.5 eV. Its own record lists a doubt.", "r²SCAN+rVV10": -0.63, "HSE06-D3(BJ)": -0.82, "rev-vdW-DF2": -0.53, "RPBE": 0.69, "ωB97M-V": -0.62}], "agreement": {"margin": 0.03, "all methods but RPBE": {"on_each_member's_sign": {"agree": 2, "disagree": 0}, "on_each_pair's_order": {"agree": 1, "disagree": 0}}, "all methods": {"on_each_member's_sign": {"agree": 1, "disagree": 1}, "on_each_pair's_order": {"agree": 1, "disagree": 0}}, "HSE06-D3(BJ) against r²SCAN+rVV10": {"on_each_member's_sign": {"agree": 2, "disagree": 0}, "on_each_pair's_order": {"agree": 1, "disagree": 0}, "mean_difference": -0.225, "mean_absolute_difference_as_percent_of_the_mean_size": 28.5, "mean_absolute_difference_in_changes_between_members_as_percent_of_their_mean_size": 4.4}, "rev-vdW-DF2 against r²SCAN+rVV10": {"on_each_member's_sign": {"agree": 2, "disagree": 0}, "on_each_pair's_order": {"agree": 1, "disagree": 0}, "mean_difference": 0.065, "mean_absolute_difference_as_percent_of_the_mean_size": 8.2, "mean_absolute_difference_in_changes_between_members_as_percent_of_their_mean_size": 4.4}, "ωB97M-V against r²SCAN+rVV10": {"on_each_member's_sign": {"agree": 2, "disagree": 0}, "on_each_pair's_order": {"agree": 1, "disagree": 0}, "mean_difference": -0.005, "mean_absolute_difference_as_percent_of_the_mean_size": 1.9, "mean_absolute_difference_in_changes_between_members_as_percent_of_their_mean_size": 1.9}, "RPBE against r²SCAN+rVV10": {"on_each_member's_sign": {"agree": 1, "disagree": 1}, "on_each_pair's_order": {"agree": 1, "disagree": 0}, "mean_difference": 1.19, "mean_absolute_difference_as_percent_of_the_mean_size": 150.6, "mean_absolute_difference_in_changes_between_members_as_percent_of_their_mean_size": 16.5}}}, {"quantity": "the energy for the atom to leave with its ligands, in eV", "methods_and_checks": ["A model of a step in thermal atomic layer etching. Materials and reagents are varied systematically, so this pair needn't be a known or workable etch. Each value is the energy of its equation's right side less the left, so a large positive one is a very unfavourable step. What isn't in square brackets is a gas. Each gas is the one written molecule, though some would condense or form dimers, as those of Al and Ga do strongly. Plane-wave PAW DFT, with no zero-point terms. Learned potentials proposed the structures, r²SCAN+rVV10 converged them, and any other method is a single point on those. RPBE has no dispersion term, so can put a state that dispersion binds, as it does a large adsorbed molecule, far too high. This sort of step hasn't been checked against measurements on surfaces. With two or more ligands on the atom, one search alone can miss a far lower form. "], "members": [{"member": "1", "note": "[Al with 3 Cl and 1 PEt₃, 3 H] → [vacancy, 3 H] + AlCl₃(PEt₃). With 3 Cl and 1 PEt₃, the Al atom has moved 4.7 Å from its site, and is already partly removed. With 3 Cl and 1 PEt₃, a ligand is mainly bonded to a neighbouring Al atom. In r²SCAN+rVV10 the last PEt₃'s uptake costs energy. Only forms that hold it on this Al atom were counted, so that state may be a forced one, whose energy includes the cost of opening the site, or a lower form was missed. The bonds that tie the atom to the surface fall from 3 to 1. By a learned potential, the surface with 3 Cl and 1 PEt₃ on its Al atom and 3 H on its O atoms is metastable by about 3.0 eV.", "r²SCAN+rVV10": 2.91, "HSE06-D3(BJ)": 3.29, "rev-vdW-DF2": 2.64, "RPBE": 0.82, "ωB97M-V": 3.0}, {"member": "2", "note": "[Al with 3 Cl and 2 PEt₃, 3 H] → [vacancy, 3 H] + AlCl₃(PEt₃)₂. With 3 Cl and 2 PEt₃, the Al atom has moved 5.5 Å from its site, and is already partly removed. By a learned potential, the surface with 3 Cl and 2 PEt₃ on its Al atom and 3 H on its O atoms is metastable by about 4.5 eV. Its own record lists a doubt.", "r²SCAN+rVV10": 2.82, "HSE06-D3(BJ)": 3.34, "rev-vdW-DF2": 2.52, "RPBE": 0.11, "ωB97M-V": 2.91}], "agreement": {"margin": 0.03, "all methods but RPBE": {"on_each_member's_sign": {"agree": 2, "disagree": 0}, "on_each_pair's_order": {"agree": 0, "disagree": 1}}, "all methods": {"on_each_member's_sign": {"agree": 2, "disagree": 0}, "on_each_pair's_order": {"agree": 0, "disagree": 1}}, "HSE06-D3(BJ) against r²SCAN+rVV10": {"on_each_member's_sign": {"agree": 2, "disagree": 0}, "on_each_pair's_order": {"agree": 0, "disagree": 1}, "mean_difference": 0.45, "mean_absolute_difference_as_percent_of_the_mean_size": 15.7, "mean_absolute_difference_in_changes_between_members_as_percent_of_their_mean_size": 155.6}, "rev-vdW-DF2 against r²SCAN+rVV10": {"on_each_member's_sign": {"agree": 2, "disagree": 0}, "on_each_pair's_order": {"agree": 1, "disagree": 0}, "mean_difference": -0.285, "mean_absolute_difference_as_percent_of_the_mean_size": 9.9, "mean_absolute_difference_in_changes_between_members_as_percent_of_their_mean_size": 33.3}, "ωB97M-V against r²SCAN+rVV10": {"on_each_member's_sign": {"agree": 2, "disagree": 0}, "on_each_pair's_order": {"agree": 1, "disagree": 0}, "mean_difference": 0.09, "mean_absolute_difference_as_percent_of_the_mean_size": 3.1, "mean_absolute_difference_in_changes_between_members_as_percent_of_their_mean_size": 0.0}, "RPBE against r²SCAN+rVV10": {"on_each_member's_sign": {"agree": 2, "disagree": 0}, "on_each_pair's_order": {"agree": 1, "disagree": 0}, "mean_difference": -2.4, "mean_absolute_difference_as_percent_of_the_mean_size": 83.8, "mean_absolute_difference_in_changes_between_members_as_percent_of_their_mean_size": 688.9}}}, {"quantity": "the energy of the whole removal from this site, in eV", "methods_and_checks": ["A model of a step in thermal atomic layer etching. Materials and reagents are varied systematically, so this pair needn't be a known or workable etch. Each value is the energy of its equation's right side less the left, so a large positive one is a very unfavourable step. What isn't in square brackets is a gas. Each gas is the one written molecule, though some would condense or form dimers, as those of Al and Ga do strongly. Plane-wave PAW DFT, with no zero-point terms. Learned potentials proposed the structures, r²SCAN+rVV10 converged them, and any other method is a single point on those. RPBE has no dispersion term, so can put a state that dispersion binds, as it does a large adsorbed molecule, far too high. This sort of step hasn't been checked against measurements on surfaces. With two or more ligands on the atom, one search alone can miss a far lower form. "], "members": [{"member": "1", "note": "[surface] + 3 HCl + PEt₃ → [vacancy, 3 H] + AlCl₃(PEt₃).", "r²SCAN+rVV10": -3.17, "HSE06-D3(BJ)": -3.06, "rev-vdW-DF2": -2.83, "RPBE": -2.5, "ωB97M-V": -2.93}, {"member": "2", "note": "[surface] + 3 HCl + 2 PEt₃ → [vacancy, 3 H] + AlCl₃(PEt₃)₂. Its own record lists a doubt.", "r²SCAN+rVV10": -3.9, "HSE06-D3(BJ)": -3.84, "rev-vdW-DF2": -3.48, "RPBE": -2.51, "ωB97M-V": -3.64}], "agreement": {"margin": 0.03, "all methods but RPBE": {"on_each_member's_sign": {"agree": 2, "disagree": 0}, "on_each_pair's_order": {"agree": 1, "disagree": 0}}, "all methods": {"on_each_member's_sign": {"agree": 2, "disagree": 0}, "on_each_pair's_order": {"agree": 0, "disagree": 0, "too_close_to_tell": 1}}, "HSE06-D3(BJ) against r²SCAN+rVV10": {"on_each_member's_sign": {"agree": 2, "disagree": 0}, "on_each_pair's_order": {"agree": 1, "disagree": 0}, "mean_difference": 0.085, "mean_absolute_difference_as_percent_of_the_mean_size": 2.4, "mean_absolute_difference_in_changes_between_members_as_percent_of_their_mean_size": 6.8}, "rev-vdW-DF2 against r²SCAN+rVV10": {"on_each_member's_sign": {"agree": 2, "disagree": 0}, "on_each_pair's_order": {"agree": 1, "disagree": 0}, "mean_difference": 0.38, "mean_absolute_difference_as_percent_of_the_mean_size": 10.7, "mean_absolute_difference_in_changes_between_members_as_percent_of_their_mean_size": 11.0}, "ωB97M-V against r²SCAN+rVV10": {"on_each_member's_sign": {"agree": 2, "disagree": 0}, "on_each_pair's_order": {"agree": 1, "disagree": 0}, "mean_difference": 0.25, "mean_absolute_difference_as_percent_of_the_mean_size": 7.1, "mean_absolute_difference_in_changes_between_members_as_percent_of_their_mean_size": 2.7}, "RPBE against r²SCAN+rVV10": {"on_each_member's_sign": {"agree": 2, "disagree": 0}, "on_each_pair's_order": {"agree": 0, "disagree": 0, "too_close_to_tell": 1}, "mean_difference": 1.03, "mean_absolute_difference_as_percent_of_the_mean_size": 29.1, "mean_absolute_difference_in_changes_between_members_as_percent_of_their_mean_size": 98.6}}}, {"quantity": "the energy of the whole removal from the bulk crystal, in eV", "methods_and_checks": ["A model of a step in thermal atomic layer etching. Materials and reagents are varied systematically, so this pair needn't be a known or workable etch. Each value is the energy of its equation's right side less the left, so a large positive one is a very unfavourable step. What isn't in square brackets is a gas. Each gas is the one written molecule, though some would condense or form dimers, as those of Al and Ga do strongly. Plane-wave PAW DFT, with no zero-point terms. Learned potentials proposed the structures, r²SCAN+rVV10 converged them, and any other method is a single point on those. RPBE has no dispersion term, so can put a state that dispersion binds, as it does a large adsorbed molecule, far too high. This sort of step hasn't been checked against measurements on surfaces. With two or more ligands on the atom, one search alone can miss a far lower form. "], "members": [{"member": "1", "note": "[Al's share of the crystal] + 3 HCl + PEt₃ → AlCl₃(PEt₃) + 1.5 H₂O.", "r²SCAN+rVV10": -0.24, "HSE06-D3(BJ)": -0.29, "rev-vdW-DF2": -0.26, "RPBE": -0.79, "ωB97M-V": -0.09}, {"member": "2", "note": "[Al's share of the crystal] + 3 HCl + 2 PEt₃ → AlCl₃(PEt₃)₂ + 1.5 H₂O. Its own record lists a doubt.", "r²SCAN+rVV10": -0.98, "HSE06-D3(BJ)": -1.07, "rev-vdW-DF2": -0.92, "RPBE": -0.81, "ωB97M-V": -0.8}], "agreement": {"margin": 0.03, "all methods but RPBE": {"on_each_member's_sign": {"agree": 2, "disagree": 0}, "on_each_pair's_order": {"agree": 1, "disagree": 0}}, "all methods": {"on_each_member's_sign": {"agree": 2, "disagree": 0}, "on_each_pair's_order": {"agree": 0, "disagree": 0, "too_close_to_tell": 1}}, "HSE06-D3(BJ) against r²SCAN+rVV10": {"on_each_member's_sign": {"agree": 2, "disagree": 0}, "on_each_pair's_order": {"agree": 1, "disagree": 0}, "mean_difference": -0.07, "mean_absolute_difference_as_percent_of_the_mean_size": 11.5, "mean_absolute_difference_in_changes_between_members_as_percent_of_their_mean_size": 5.4}, "rev-vdW-DF2 against r²SCAN+rVV10": {"on_each_member's_sign": {"agree": 2, "disagree": 0}, "on_each_pair's_order": {"agree": 1, "disagree": 0}, "mean_difference": 0.02, "mean_absolute_difference_as_percent_of_the_mean_size": 6.6, "mean_absolute_difference_in_changes_between_members_as_percent_of_their_mean_size": 10.8}, "ωB97M-V against r²SCAN+rVV10": {"on_each_member's_sign": {"agree": 2, "disagree": 0}, "on_each_pair's_order": {"agree": 1, "disagree": 0}, "mean_difference": 0.165, "mean_absolute_difference_as_percent_of_the_mean_size": 27.0, "mean_absolute_difference_in_changes_between_members_as_percent_of_their_mean_size": 4.1}, "RPBE against r²SCAN+rVV10": {"on_each_member's_sign": {"agree": 2, "disagree": 0}, "on_each_pair's_order": {"agree": 0, "disagree": 0, "too_close_to_tell": 1}, "mean_difference": -0.19, "mean_absolute_difference_as_percent_of_the_mean_size": 59.0, "mean_absolute_difference_in_changes_between_members_as_percent_of_their_mean_size": 97.3}}}]}